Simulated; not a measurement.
{"series": "incorporation of an adatom, as the face changes (dopant: Si; its sublattice: cation sites; crystal: InN; cover: none)", "what_changes": "the face", "about": "These values are gathered from the members' own records, and the series may have further members that aren't given here. A pair of members is compared in the methods that have both. The methods disagree on it if two put it in opposite orders, each by more than any stated margin, and it's otherwise too close to tell if one is within that margin. Signs are counted likewise. A percentage is null where the mean size is within the margin. Agreement between methods doesn't show that they're right.", "quantities": [{"quantity": "the incorporation energy, in eV", "methods_and_checks": ["Plane-wave PAW DFT on slabs in the DFT code, with no zero-point terms. A learned potential proposed the structures, r²SCAN+rVV10 converged them, and any other method is a single point on those. This sort of energy hasn't been checked against measurements. RPBE has no dispersion term, so can put a state that dispersion binds, as it does a large adsorbed molecule, far too high. The methods' agreement is therefore also counted without it."], "members": [{"member": "(10-10)", "note": "The program warned of one of its states in HSE06-D3(BJ).", "r²SCAN+rVV10": -2.87, "HSE06-D3(BJ)": -2.74, "rev-vdW-DF2": -2.92, "RPBE": -2.93}, {"member": "(11-20)", "note": "Its own record lists a doubt.", "r²SCAN+rVV10": -3.18, "HSE06-D3(BJ)": -3.27, "rev-vdW-DF2": -2.97, "RPBE": -2.97}], "agreement": {"margin": 0.03, "all methods but RPBE": {"on_each_member's_sign": {"agree": 2, "disagree": 0}, "on_each_pair's_order": {"agree": 1, "disagree": 0}}, "all methods": {"on_each_member's_sign": {"agree": 2, "disagree": 0}, "on_each_pair's_order": {"agree": 1, "disagree": 0}}, "HSE06-D3(BJ) against r²SCAN+rVV10": {"on_each_member's_sign": {"agree": 2, "disagree": 0}, "on_each_pair's_order": {"agree": 1, "disagree": 0}, "mean_difference": 0.02, "mean_absolute_difference_as_percent_of_the_mean_size": 3.6, "mean_absolute_difference_in_changes_between_members_as_percent_of_their_mean_size": 71.0}, "rev-vdW-DF2 against r²SCAN+rVV10": {"on_each_member's_sign": {"agree": 2, "disagree": 0}, "on_each_pair's_order": {"agree": 1, "disagree": 0}, "mean_difference": 0.08, "mean_absolute_difference_as_percent_of_the_mean_size": 4.3, "mean_absolute_difference_in_changes_between_members_as_percent_of_their_mean_size": 83.9}, "RPBE against r²SCAN+rVV10": {"on_each_member's_sign": {"agree": 2, "disagree": 0}, "on_each_pair's_order": {"agree": 1, "disagree": 0}, "mean_difference": 0.075, "mean_absolute_difference_as_percent_of_the_mean_size": 4.5, "mean_absolute_difference_in_changes_between_members_as_percent_of_their_mean_size": 87.1}}}]}